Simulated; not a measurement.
{"film": "amorphous In–Ga oxide (In:Ga = 1:5)", "defect": "two H in an oxygen vacancy", "series": "Pairs of H in oxygen vacancies in amorphous In–Ga oxide (In:Ga = 1:5), from site to site", "method": "Plane-wave PAW DFT in our DFT code, at the one k-point (¼, ¼, ¼) and at the film's own fixed lattice. r²SCAN found the structures, with the middle of a smooth cutoff at 330 eV in the searches and then at 540 eV. HSE06, DD-PBE0 and HISS are single points at those structures, at 510 eV. DD-PBE0 has 1/ε∞ = 0.298 of exact exchange, by the film's calculated ε∞, and HISS is a double range-separated hybrid. An even number of electrons was relaxed without spin, and then tested for a lower magnetic state in r²SCAN, but in the hybrids only at saddles with a narrow gap. \"HSE06, relaxed\" is no single point, but has each structure converged again in HSE06. At each charge DFT relaxed starting structures about the site, and for a full shell that stayed there a learned potential proposed more. The lowest form at the site was taken, which needn't be the lowest in the cell. Where hops were searched, it then settled, step by step, into any lower minimum that it reaches with its electrons kept, either over less than 0.2 eV or, if that minimum is no hop away, by a way no higher than its lowest hop. Values are for the settled form unless they say otherwise. At charge 0 only forms with both H on metals were searched, and others may lie lower. At +2, which was searched less widely, the pair is H₂, or one H on metal with a hydroxyl near it. A hop moves an O or H by over 1.5 Å to another site, or changes what an H is bonded to. It keeps any trapped electrons at every minimum and saddle on its way, and in r²SCAN has a barrier back of at least 0.15 eV. Its barrier is r²SCAN's highest saddle over the start, with no zero-point energy or correction for images. Where it has several, those within 0.1 eV of that one were tested too, and some lower ones, as where its prefactor is large. Its rate adds the waiting time over any of them that lengthens the wait by a quarter or more in some method. An untested one may still be the slowest. A rate is along that one way, and counts no time in any minimum but the start. A hop's end may fall further. A single hop may be undone, so these aren't the activation energies of diffusion. Climbing-image nudged elastic bands (NEBs) ran towards the likeliest neighbouring minima. A saddle was sought at each hump, and any that converged was relaxed down both sides, until saddles, or NEBs with no hump, joined the two ends, or a few rounds had run. The lowest hops found are given, with each sort of end in turn. Rates are from harmonic transition-state theory with quantum modes and no thermal expansion, times Skodje and Truhlar's tunnelling factor for a parabolic barrier. A prefactor is one saddle's rate divided by exp(−barrier/kT), so it includes the zero-point energy, which the barrier leaves out. Every method's rate has r²SCAN's prefactor, in which any other mode within 15 cm⁻¹ of zero counts as 15. The modes are the whole cell's, at the lower cutoff. Structures and charges are r²SCAN's. In, Ga and Zn count as bonded to O within 2.65, 2.35 and 2.5 Å, and to H within 2.45, 2.2 and 2.25. A bond to O is broken or made if it passes that by 0.15 Å on both sides. Coordinates are in Å from the O, the vacant site, the H or the middle of two H.", "film's_making": "The film is modelled by 8 cubic, periodic and stoichiometric cells of 180 atoms, with no surface and no hydrogen of their own. A learned potential cooled each from a melt, at 10 K/ps from 1,900 to 700 K, at no pressure. r²SCAN relaxed the cells to zero pressure, though a cube keeps a shear stress of about 1 GPa, and aged them: it put a vacancy (neutral, and +2) or a proton at each O, or a hydride beside each metal atom, relaxed, undid that and relaxed again, and kept any form that was over 0.04 eV lower with no O–O or metal–metal bond. A wider search can still find lower ones. A sputtered or ALD film isn't made so, and its structure may differ.", "known_errors": "At 34 sites r²SCAN's search was repeated with twice the effort and another seed. Of their 50 lowest barriers, 37 stayed within 0.05 eV. The rest moved by a median of 24%, and three several-fold, mostly as the defect began in another form. At the full cutoff and with opposite finite differences, 12 hops' r²SCAN prefactors moved by 0.08 of a decade (root mean square; 20%), but the harmonic approximation itself wasn't tested. Converged again in cells eight times as large, in r²SCAN at the lower cutoff, 61 barriers moved by 0.10 eV (root mean square; 12% of their mean), and most where the defect rearranges the film widely. Nine more had saddles whose filled level lay over r²SCAN's conduction edge or within 0.3 eV of it, and at least four of those ionised. Even with their electrons kept at the defect, the nine fell by 25% on average (17% in HSE06 at those structures), and two by over 75%. At the same structures, 31 r²SCAN barriers differed in VASP by 0.05 eV (root mean square; 6%). Against the RPA at the same structures, 36 barriers of defects with H were on average 12% lower in r²SCAN, and 7 to 8% in HSE06 and DD-PBE0, while HISS's scattered by 12%. For 24 of bare vacancies, the root mean square difference was 5% in HSE06 and DD-PBE0, 10% in r²SCAN and 14% in HISS.", "lab_check": "We found no measured barrier or rate that is known to be this defect's, so these values are unchecked. Models of films' anneals and transistors' drift that were built on like calculations have missed their tests against measurements.", "cell": {"atoms": "In12 Ga60 O108", "side_Å": 13.13, "film's_density_g/cm³": 5.5}, "site": "cell 6, site 101 (InGa2), an O that was chosen at random, apart from its cell's others", "charges": [{"charge": "0", "start": {"vacant_O_site_in_the_perfect_film": {"its_metals_(and_how_many_O_each_has)": "Ga at 1.85 Å (4 O), Ga at 1.86 Å (4 O), In at 2.18 Å (6 O)", "Bader_charge_e": -1.3, "electron's_potential_energy_over_the_mean_at_O_eV": 0.35}, "hydrogen_is": "two H on metals", "hydrogen": [{"nearest_O_Å": 2.621, "its_metals": "Ga at 1.53 Å (3 O), Ga at 1.93 Å (3 O)", "other_H_Å": 1.892, "Bader_charge_e": -0.41}, {"nearest_O_Å": 2.477, "its_metals": "Ga at 1.67 Å (3 O), In at 1.93 Å (5 O)", "other_H_Å": 1.892, "Bader_charge_e": -0.47}]}, "search": "31 relaxations at neighbouring places, 25 NEBs and 28 saddles", "hops": [{"hop": "H moves among the metals", "saddles_on_the_way": 2, "H_moves_Å": [2.92, 1.65], "film's_change": {"furthest_move": "In by 0.82 Å", "move_over_0.5_Å": "2 In and 1 O", "bonds_broken": "3 In–O and 1 Ga–O", "bonds_made": "3 In–O and 1 Ga–O"}, "saddle": {"its_unstable_mode_moves_most": "H", "hydrogen": [{"nearest_O_Å": 2.51, "its_metals": "Ga at 1.57 Å (3 O)", "other_H_Å": 2.125, "Bader_charge_e": -0.39}, {"nearest_O_Å": 2.415, "its_metals": "Ga at 1.56 Å (3 O)", "other_H_Å": 2.125, "Bader_charge_e": -0.4}], "atoms_within_3.5_Å_of_the_moving_H_xyz": "H 0.00 0.00 0.00; Ga 0.74 -1.27 -0.52; H 0.77 1.93 0.44; Ga 1.45 1.08 1.57; O -1.77 1.63 0.18; O 2.26 -0.53 -1.37; O -0.54 -2.30 -1.33; O 1.28 -2.43 0.78; Ga -1.85 1.53 -1.69; Ga -2.24 -1.54 -1.22; O -1.10 -1.34 2.59; O -1.91 -0.18 -2.46; In 1.40 1.03 -2.60; O -3.03 -0.85 0.23; O 1.88 -0.41 2.56; O -0.29 2.17 -2.37; Ga -0.15 -2.79 1.90", "imaginary_wavenumber_cm⁻¹": 117}, "end": {"hydrogen_is": "two H on metals", "hydrogen": [{"nearest_O_Å": 2.45, "its_metals": "Ga at 1.57 Å (4 O)", "other_H_Å": 2.85, "Bader_charge_e": -0.42}, {"nearest_O_Å": 2.642, "its_metals": "Ga at 1.61 Å (3 O), Ga at 1.84 Å (3 O)", "other_H_Å": 2.85, "Bader_charge_e": -0.43}]}, "end_over_the_start_eV": {"r²SCAN": 0.26, "HSE06": 0.24, "DD-PBE0": 0.23, "HISS": 0.21, "HSE06, relaxed": 0.25}, "barrier_eV": {"r²SCAN": 0.56, "HSE06": 0.53, "DD-PBE0": 0.54, "HISS": 0.59, "HSE06, relaxed": 0.53}, "barrier's_range_across_methods": {"eV": 0.06, "percent_of_their_mean": 10}, "zero-point_change_eV": -0.03, "rates": {"100 °C": {"prefactor_THz": 11.0, "log10_of_the_rate_per_second": {"r²SCAN": 5.5, "HSE06": 5.8, "DD-PBE0": 5.8, "HISS": 5.1, "HSE06, relaxed": 5.9}, "range_in_decades": 0.8, "H's_rate_over_D's": 1.3}, "250 °C": {"prefactor_THz": 8.9, "log10_of_the_rate_per_second": {"r²SCAN": 7.6, "HSE06": 7.8, "DD-PBE0": 7.8, "HISS": 7.3, "HSE06, relaxed": 7.8}, "range_in_decades": 0.5, "H's_rate_over_D's": 1.2}, "400 °C": {"prefactor_THz": 8.2, "log10_of_the_rate_per_second": {"r²SCAN": 8.7, "HSE06": 8.9, "DD-PBE0": 8.9, "HISS": 8.5, "HSE06, relaxed": 8.9}, "range_in_decades": 0.4, "H's_rate_over_D's": 1.2}}}, {"hop": "from two H on metals to one H on metal and a hydroxyl", "saddles_on_the_way": 1, "H_moves_Å": [1.67, 0.21], "film's_change": {"furthest_move": "In by 0.92 Å", "move_over_0.5_Å": "1 In", "bonds_broken": "1 In–O and 1 Ga–O", "bonds_made": "1 In–O"}, "saddle": {"its_unstable_mode_moves_most": "H", "hydrogen": [{"nearest_O_Å": 1.295, "next_O_Å": 2.87, "between_those_O_Å": 3.83, "nearest_O's_metals": "Ga at 1.92 Å (4 O), Ga at 2.01 Å (6 O), Ga at 2.15 Å (5 O)", "other_H_Å": 2.145, "Bader_charge_e": 0.21}, {"nearest_O_Å": 2.47, "its_metals": "Ga at 1.62 Å (3 O), In at 2.03 Å (5 O)", "other_H_Å": 2.145, "Bader_charge_e": -0.49}], "atoms_within_3.5_Å_of_the_moving_H_xyz": "H 0.00 0.00 0.00; O -1.15 0.35 -0.48; Ga 1.55 -0.28 0.89; H 0.51 -1.06 -1.79; Ga -1.32 0.24 -2.39; Ga -1.74 2.25 -0.29; O 1.32 0.83 2.41; Ga -2.99 -0.32 0.41; Ga 1.18 -2.50 -1.45; O -0.80 -2.49 1.91; O -2.68 1.42 1.23; O -0.40 3.15 0.84; O 2.01 1.71 -2.03; O -2.65 -2.03 -0.43; Ga 0.96 2.55 1.98; O 3.34 0.63 0.33; O 2.23 -1.62 2.04", "imaginary_wavenumber_cm⁻¹": 1172}, "end": {"hydrogen_is": "one H on metal and a hydroxyl", "hydrogen": [{"nearest_O_Å": 0.972, "next_O_Å": 2.53, "between_those_O_Å": 3.35, "nearest_O's_metals": "Ga at 1.95 Å (4 O), Ga at 1.97 Å (6 O)", "other_H_Å": 2.319, "Bader_charge_e": 0.58}, {"nearest_O_Å": 2.43, "its_metals": "Ga at 1.88 Å (3 O), In at 1.89 Å (5 O), Ga at 1.93 Å (4 O)", "other_H_Å": 2.319, "Bader_charge_e": -0.52}], "trapped_electrons": {"of_the_highest_filled_level": "Ga with 3 O has 23% (and gains 0.82 e), Ga with 3 O has 11% (and gains 0.44 e)", "closest_of_those_metals": "Ga–Ga at 2.47 Å, against 3.18 in the perfect film"}}, "end_over_the_start_eV": {"r²SCAN": 0.27, "HSE06": 0.2, "DD-PBE0": 0.24, "HISS": 0.33, "HSE06, relaxed": 0.2}, "barrier_eV": {"r²SCAN": 0.89, "HSE06": 0.92, "DD-PBE0": 0.99, "HISS": 1.12, "HSE06, relaxed": 0.93}, "barrier's_range_across_methods": {"eV": 0.23, "percent_of_their_mean": 23}, "zero-point_change_eV": -0.09, "rates": {"100 °C": {"prefactor_THz": 170.0, "log10_of_the_rate_per_second": {"r²SCAN": 2.2, "HSE06": 1.8, "DD-PBE0": 0.9, "HISS": -0.9, "HSE06, relaxed": 1.6}, "range_in_decades": 3.1, "H's_rate_over_D's": 4.1}, "250 °C": {"prefactor_THz": 50.0, "log10_of_the_rate_per_second": {"r²SCAN": 5.1, "HSE06": 4.8, "DD-PBE0": 4.2, "HISS": 2.9, "HSE06, relaxed": 4.7}, "range_in_decades": 2.2, "H's_rate_over_D's": 2.4}, "400 °C": {"prefactor_THz": 30.0, "log10_of_the_rate_per_second": {"r²SCAN": 6.8, "HSE06": 6.6, "DD-PBE0": 6.1, "HISS": 5.1, "HSE06, relaxed": 6.5}, "range_in_decades": 1.7, "H's_rate_over_D's": 2.0}}}, {"hop": "from two H on metals to H₂", "saddles_on_the_way": 1, "H_moves_Å": [1.06, 2.06], "film's_change": {"furthest_move": "O by 1.49 Å", "move_over_0.5_Å": "6 O and 2 Ga", "bonds_broken": "1 In–O", "bonds_made": "2 In–O and 1 Ga–O"}, "saddle": {"its_unstable_mode_moves_most": "H", "hydrogen": [{"nearest_O_Å": 2.524, "its_metals": "Ga at 1.66 Å (3 O)", "other_H_Å": 0.9, "Bader_charge_e": -0.23}, {"nearest_O_Å": 2.621, "its_metals": "Ga at 2.03 Å (3 O), In at 2.22 Å (4 O)", "other_H_Å": 0.9, "Bader_charge_e": 0.01}], "atoms_within_3.5_Å_of_the_moving_H_xyz": "H 0.00 0.00 0.00; H -0.37 0.18 0.80; Ga 0.39 -1.79 -0.88; In 0.43 0.62 -2.09; Ga 0.59 0.67 2.06; O 0.57 -2.40 0.87; O 0.68 2.58 -0.97; O -2.50 1.40 0.21; O 2.14 1.55 1.36; O -1.24 -2.60 -1.12; O 1.24 -0.76 2.98; O -0.50 1.88 2.74; Ga -2.65 1.28 -1.67; O -1.18 1.89 -2.55; O 1.94 -2.15 -1.77", "imaginary_wavenumber_cm⁻¹": 350}, "end": {"hydrogen_is": "H₂", "hydrogen": [{"nearest_O_Å": 1.936, "its_metals": "Ga at 2.08 Å (3 O)", "other_H_Å": 0.776, "Bader_charge_e": 0.17}, {"nearest_O_Å": 2.373, "its_metals": "Ga at 1.94 Å (3 O)", "other_H_Å": 0.776, "Bader_charge_e": -0.16}], "trapped_electrons": {"of_the_highest_filled_level": "In with 4 O has 23% (and gains 0.70 e), Ga with 3 O has 18% (and gains 0.50 e)", "closest_of_those_metals": "In–Ga at 2.61 Å, against 2.94 in the perfect film"}}, "end_over_the_start_eV": {"r²SCAN": 0.65, "HSE06": 0.67, "DD-PBE0": 0.71, "HISS": 0.79, "HSE06, relaxed": 0.69}, "barrier_eV": {"r²SCAN": 0.96, "HSE06": 1.03, "DD-PBE0": 1.08, "HISS": 1.18, "HSE06, relaxed": 1.04}, "barrier's_range_across_methods": {"eV": 0.22, "percent_of_their_mean": 20}, "zero-point_change_eV": -0.07, "rates": {"100 °C": {"prefactor_THz": 71.0, "log10_of_the_rate_per_second": {"r²SCAN": 0.9, "HSE06": 0.0, "DD-PBE0": -0.7, "HISS": -2.1, "HSE06, relaxed": -0.2}, "range_in_decades": 2.9, "H's_rate_over_D's": 1.7}, "250 °C": {"prefactor_THz": 51.0, "log10_of_the_rate_per_second": {"r²SCAN": 4.4, "HSE06": 3.8, "DD-PBE0": 3.3, "HISS": 2.4, "HSE06, relaxed": 3.7}, "range_in_decades": 2.1, "H's_rate_over_D's": 1.5}, "400 °C": {"prefactor_THz": 44.0, "log10_of_the_rate_per_second": {"r²SCAN": 6.4, "HSE06": 6.0, "DD-PBE0": 5.6, "HISS": 4.8, "HSE06, relaxed": 5.8}, "range_in_decades": 1.6, "H's_rate_over_D's": 1.4}}}]}], "note_on_the_runs": "A run of rough relaxations has up to four, with the time of all and the steps of the longest.", "run_times": ["rough r²SCAN relaxations of a search, in our DFT code, 8 runs (181 atoms): 691 to 3,009 s each on 4 vCPUs (AMD EPYC, Intel Xeon).", "rough r²SCAN bands, with their saddles and descents, in our DFT code, 25 runs (181 atoms): 308 to 6,210 s each on 4 vCPUs (AMD EPYC, Intel Xeon).", "r²SCAN saddle search and single point, in our DFT code, 3 runs (181 atoms): 391 to 1,345 s each on 8 vCPUs (Intel Xeon).", "single points in HSE06, DD-PBE0, HISS, with the search for lower states, in our DFT code, 6 runs (181 atoms): 41 to 63 s each on one H100.", "HSE06 saddle search and single point, in our DFT code, 3 runs (181 atoms): 29 to 33 s each on one H100.", "r²SCAN relaxation and single point, in our DFT code, 3 runs (181 atoms): 276 to 620 s each on 8 vCPUs (Intel Xeon).", "HSE06 relaxation and single point, in our DFT code, 3 runs (181 atoms): 37 s each on one H100.", "the whole cell's rough r²SCAN force constants, by finite differences, in our DFT code, 4 runs (181 atoms): 205 to 263 s each on one H100."]}